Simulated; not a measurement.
{"formula": "Ga2AsS4", "space_group": "P4/nnc", "property": "lattice thermal conductivity", "of": {"temperature_K": 300}, "method": {"name": "harmonic phonons by finite displacements in r²SCAN", "program": "Our DFT code for the forces and phonopy 4.13 for the interpolation, with our own scripts for the force constants and sums", "known_error": "In our tests of r²SCAN, 11 of 136 crystals with a measured structure had an imaginary mode, and in 7 crystals whose lowest mode was at 20i to 73i cm⁻¹, VASP's lay within 9 cm⁻¹ of it."}, "notes": ["The remaining notes are on the crystal's structure and ground state.", "The gap in r²SCAN is typically 20 to 30% too narrow, by our tests."], "caution": "Some of these results are doubtful; see the notes after them.", "values": {"conductivity_W_per_m_K": null}, "structure": {"origin_choice": 2, "cell": {"a": 7.228, "c": 12.093}, "sites": [["Ga", "4c", 0.25, 0.75, 0.75], ["Ga", "4d", 0.25, 0.75, 0], ["As", "4e", 0.25, 0.25, 0.138], ["S", "16k", 0.0745, 0.5886, 0.6264]], "relaxed_in": "r²SCAN", "starting_structure": "a guess, made by putting other elements into another crystal's structure, and relaxing or resizing it with learned potentials"}, "ground_state": {"method": "r²SCAN", "program": "our DFT code", "energy_above_hull_meV_per_atom": 64, "magnetic_order": "none"}, "notes_on_the_results": {"notes": ["No conductivity was calculated, since the Boltzmann equation needs every phonon to be real.", "There are imaginary modes at 2 of the 6 wavevectors that were calculated. The lowest calculated mode is 32i cm⁻¹ at Γ. It has 64% of its kinetic energy on As, 20% on Ga and 16% on S, and moves the atoms mostly perpendicular to c. As moves furthest. So the crystal would distort at 0 K, unless zero-point motion prevents it. Heat can make such a structure stable, which harmonic phonons can't show."]}, "run_times": {"this_property": ["Our DFT code, r²SCAN single point (28 atoms, 64 k-points): 84 s on 4 vCPUs (Intel Xeon).", "Our DFT code, r²SCAN single point, 52 runs: from 21 s (28 atoms, 64 k-points) to 3.4 min (56 atoms, 32 k-points) on 16 vCPUs, summing to 55 min.", "Our DFT code, r²SCAN DFPT permittivity and Born charges with their ground state (28 atoms, 36 k-points, further k-points of its own for the field's response): 25 s on 16 vCPUs (AMD EPYC).", "phonopy, phonon spectrum and thermal properties from given force constants (28 atoms): 4 s on 4 vCPUs (AMD EPYC).", "phonopy, phonon density of states from given force constants (28 atoms): 2 s on 4 vCPUs (AMD EPYC).", "Together these used 15 vCPU-hours."]}}